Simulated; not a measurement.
{"formula": "Y2MoSiO8", "space_group": "I-4", "property": "phonon spectrum", "method": {"name": "harmonic phonons by finite displacements in r²SCAN", "program": "Our DFT code for the forces and phonopy 4.13 for the interpolation, with our own scripts for the force constants and sums", "known_error": "In our tests of r²SCAN, 11 of 136 crystals with a measured structure had an imaginary mode, and in 7 crystals whose lowest mode was at 20i to 73i cm⁻¹, VASP's lay within 9 cm⁻¹ of it."}, "notes": ["The force constants are from frozen waves at 4 distinct wavevectors, on a superlattice that is at least 10 Å across.", "The LO–TO splitting is from Born charges and ε∞ found by perturbation theory in our DFT code with r²SCAN.", "The optical frequencies at Γ are without the shift of the longitudinal modes.", "The zone's boundary is listed only where a wave doubles the cell.", "The dispersion's lines are in the reciprocal axes of the conventional cell, and run from Γ up to the wave that doubles the primitive cell. A point with * is interpolated, which is least sure for the lowest branches, and can make a real mode imaginary. At ζ = 0 the longitudinal modes have their shift for that direction.", "A negative frequency is an imaginary one.", "Wavevectors q are in the reciprocal axes of the conventional cell.", "The remaining notes are on the crystal's structure and ground state.", "The gap in r²SCAN is typically 20 to 30% too narrow, by our tests."], "caution": "Some of these results are doubtful; see the notes after them.", "structure": {"cell": {"a": 5.032, "c": 11.001}, "sites": [["Y", "2a", 0, 0, 0], ["Y", "2c", 0, 0.5, 0.25], ["Mo", "2b", 0, 0, 0.5], ["Si", "2d", 0, 0.5, 0.75], ["O", "8g", 0.1493, 0.2674, 0.4195], ["O", "8g", 0.1564, 0.7283, 0.8323]], "relaxed_in": "r²SCAN", "starting_structure": "a guess, made by putting other elements into another crystal's structure, and relaxing or resizing it with learned potentials"}, "values": {"has_imaginary_modes": true, "most_imaginary_frequency_cm-1": -49, "most_imaginary_at": "q = (1/2, 0, 1/2)", "highest_frequency_cm-1": 943, "optical_frequencies_at_gamma_cm-1": [92, 136, 136, 180, 180, 209, 209, 216, 239, 251, 275, 275, 309, 338, 342, 342, 366, 397, 429, 429, 494, 498, 498, 523, 525, 778, 778, 779, 794, 823, 823, 838, 896], "highest_longitudinal_frequency_at_gamma_cm-1": 943, "frequencies_at_zone_boundary_cm-1": {"q = (1/2, 0, 1/2)": [-49, 123, 125, 140, 147, 173, 179, 196, 205, 209, 227, 241, 254, 258, 270, 307, 323, 342, 349, 384, 407, 440, 448, 476, 479, 513, 516, 525, 769, 781, 795, 810, 814, 845, 899, 933], "q = (0, 0, 1)": [43, 51, 51, 109, 109, 166, 166, 173, 203, 208, 208, 264, 264, 265, 272, 293, 337, 337, 362, 385, 440, 446, 446, 473, 493, 493, 498, 557, 778, 778, 795, 828, 828, 868, 873, 900], "q = (1/2, 1/2, 0)": [85, 106, 110, 135, 153, 154, 185, 187, 198, 214, 215, 248, 261, 265, 293, 305, 315, 337, 342, 376, 401, 433, 456, 472, 483, 511, 516, 531, 766, 793, 794, 817, 830, 865, 866, 905]}, "dispersion_cm-1": {"(ζ, 0, 0)": {"ζ = 0": [0, 0, 0, 92, 136, 146, 180, 191, 209, 216, 235, 239, 251, 275, 309, 320, 338, 342, 349, 366, 397, 429, 453, 494, 498, 503, 523, 525, 778, 779, 795, 813, 823, 838, 896, 943], "ζ = 1/2*": [-29, 99, 123, 142, 159, 179, 183, 193, 205, 207, 223, 242, 256, 258, 268, 307, 319, 339, 350, 389, 408, 444, 449, 469, 484, 506, 518, 527, 770, 781, 799, 805, 816, 844, 899, 932], "ζ = 7/12*": [-32, 111, 122, 130, 154, 168, 180, 190, 204, 212, 230, 243, 251, 257, 272, 303, 325, 336, 351, 387, 415, 446, 451, 471, 480, 502, 519, 531, 768, 782, 796, 804, 819, 850, 899, 926], "ζ = 1": [43, 51, 51, 109, 109, 166, 166, 173, 203, 208, 208, 264, 264, 265, 272, 293, 337, 337, 362, 385, 440, 446, 446, 473, 493, 493, 498, 557, 778, 778, 795, 828, 828, 868, 873, 900]}, "(ζ, ζ, 0)": {"ζ = 0": [0, 0, 0, 92, 136, 146, 180, 191, 209, 216, 235, 239, 251, 275, 309, 320, 338, 342, 349, 366, 397, 429, 453, 494, 498, 503, 523, 525, 778, 779, 795, 813, 823, 838, 896, 943], "ζ = 1/24*": [-2, 11, 29, 92, 137, 147, 179, 192, 209, 216, 235, 240, 251, 275, 307, 319, 339, 342, 348, 366, 396, 429, 454, 493, 498, 503, 522, 525, 777, 781, 795, 813, 824, 837, 896, 943], "ζ = 1/4*": [34, 71, 104, 143, 150, 163, 181, 188, 199, 212, 238, 251, 262, 268, 280, 301, 324, 342, 346, 377, 391, 436, 461, 472, 493, 505, 512, 529, 781, 789, 800, 804, 826, 829, 900, 926], "ζ = 1/2": [85, 106, 110, 135, 153, 154, 185, 187, 198, 214, 215, 248, 261, 265, 293, 305, 315, 337, 342, 376, 401, 433, 456, 472, 483, 511, 516, 531, 766, 793, 794, 817, 830, 865, 866, 905]}, "(0, 0, ζ)": {"ζ = 0": [0, 0, 0, 95, 136, 136, 180, 180, 209, 209, 234, 251, 275, 275, 295, 309, 342, 342, 355, 366, 398, 429, 429, 496, 498, 498, 525, 559, 778, 778, 795, 823, 823, 838, 896, 898], "ζ = 1/2*": [32, 32, 67, 107, 125, 125, 172, 172, 209, 209, 227, 261, 271, 271, 278, 304, 338, 338, 355, 385, 408, 438, 438, 490, 496, 496, 511, 558, 778, 778, 794, 826, 826, 849, 887, 900], "ζ = 1": [43, 51, 51, 109, 109, 166, 166, 173, 203, 208, 208, 264, 264, 265, 272, 293, 337, 337, 362, 385, 440, 446, 446, 473, 493, 493, 498, 557, 778, 778, 795, 828, 828, 868, 873, 900]}}, "density_of_states": {"bin_width_cm-1": 50, "percent_of_modes": [1, 3, 8, 10, 11, 9, 10, 4, 5, 8, 8, 0, 0, 0, 0, 8, 8, 3, 3], "percent_imaginary": 1.0}, "mean_frequency_cm-1": null, "zero_point_energy_meV_per_atom": null, "vibrational_entropy_J_per_K_mol_atoms": null, "isochoric_heat_capacity_J_per_K_mol_atoms": null}, "ground_state": {"method": "r²SCAN", "program": "our DFT code", "energy_above_hull_meV_per_atom": 0, "magnetic_order": "none"}, "notes_on_the_results": {"notes": ["There are imaginary modes at 1 of the 4 wavevectors that were calculated. The lowest calculated mode is 49i cm⁻¹ at q = (1/2, 0, 1/2). It has 46% of its kinetic energy on Mo, 37% on O and 15% on Y. O moves furthest. So the crystal would distort at 0 K, unless zero-point motion prevents it. Heat can make such a structure stable, which harmonic phonons can't show.", "The sums over the modes don't count as values, since they need every mode to be real. With every imaginary mode, which is 1.0% of all, taken as a real one of the same size, the sums over the zone give a mean frequency of 414 cm⁻¹, a zero-point energy of 76.9 meV per atom, and at 298 K an entropy of 18.0 and a heat capacity of 17.8 J/(K·mol of atoms). The lowest gap in the spectrum runs from 559 to 766 cm⁻¹."]}, "run_times": {"this_property": ["Our DFT code, r²SCAN single point, 21 runs (12 atoms, 128 k-points): 12 to 19 s each on 4 vCPUs (AMD EPYC), summing to 5.9 min.", "Our DFT code, r²SCAN single point, 64 runs (24 atoms, 64 k-points): 7 to 17 s each on 16 vCPUs, summing to 12 min.", "Our DFT code, r²SCAN DFPT permittivity and Born charges with their ground state (12 atoms, 128 k-points, further k-points of its own for the field's response): 8 s on 16 vCPUs (AMD EPYC).", "phonopy, phonon spectrum and thermal properties from given force constants (12 atoms): 5 s on 4 vCPUs (AMD EPYC).", "phonopy, phonon density of states from given force constants (12 atoms): 3 s on 4 vCPUs (AMD EPYC).", "phonopy, phonon dispersion from given force constants (12 atoms): 1 s on 4 vCPUs (AMD EPYC).", "Together these used 3.6 vCPU-hours."]}}